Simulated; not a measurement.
{"series": "Paramagnetic pairs with Au on a site of Si in silicon, at the charge -1", "what_changes": "its partner (a small v is a vacancy)", "about": "These values are gathered from the members' own records, and the series may have further members that aren't given here. A pair of members is compared in the methods that have both. The methods disagree on it if two put it in opposite orders, each by more than any stated margin, and it's otherwise too close to tell if one is within that margin. Signs are counted likewise. A percentage is null where the mean size is within the margin. Agreement between methods doesn't show that they're right.", "quantities": [{"quantity": "the principal hyperfine coupling of ²⁹Si, for the shell and along the axis where it's largest in HSE06, in MHz", "methods_and_checks": ["These are calculated by DFT in VASP, in HSE06, a dielectric-dependent PBE0, r²SCAN and PBEsol, all at HSE06's static structure, with no spin–orbit coupling. Even in the hybrids, a small isotropic part can be off by tens of per cent or more for that reason, as each record's tests on radicals show. Each cell has one k-point. For the same spin density a coupling goes as 1/S. Against measured couplings, HSE06's median error in size was 7% for nuclei other than transition-metal guests' own, which passed our check, and 39% for those, which missed it: d³ and d⁵ ions were too small, and the d⁷ and d⁸ ions of Co, Ni and Cu too large."], "members": [{"member": "Al_Si, S = 1/2", "note": "its own record has a further note. The energy changes little in HSE06 as the spin is shared otherwise among its atoms, so a real centre may share it otherwise, or show an average.", "HSE06": -211.0, "DD-PBE0": -184.0, "r²SCAN": -205.0, "PBEsol": -155.0}, {"member": "Bi_Si, S = 1/2", "HSE06": -221.0, "DD-PBE0": -192.0, "r²SCAN": -215.0, "PBEsol": -156.0}, {"member": "C_Si, S = 1", "HSE06": -124.0, "DD-PBE0": -109.0, "r²SCAN": -122.0, "PBEsol": -89.6}, {"member": "Cr_i, S = 2", "note": "its one k-point may be rough", "HSE06": 41.6, "DD-PBE0": 32.5, "r²SCAN": 36.8, "PBEsol": 22.3}, {"member": "F_i, S = 1/2", "note": "its one k-point may be rough. In PBEsol this coupling differs between the one k-point and a mesh by 24% of the larger.", "HSE06": -267.0, "DD-PBE0": -221.0, "r²SCAN": -251.0, "PBEsol": -153.0}, {"member": "Fe_i, S = 2", "note": "another state is close. In PBEsol this coupling differs between the one k-point and a mesh by 29% of the larger. In PBEsol its spin has another shape than in HSE06, and is probably another state's.", "HSE06": -31.2, "DD-PBE0": -26.9, "r²SCAN": -29.3, "PBEsol": -17.1}, {"member": "Ga_Si, S = 1/2", "note": "its own record has a further note. The energy changes little in HSE06 as the spin is shared otherwise among its atoms, so a real centre may share it otherwise, or show an average.", "HSE06": -235.0, "DD-PBE0": -206.0, "r²SCAN": -228.0, "PBEsol": -173.0}, {"member": "H_i, S = 1/2", "HSE06": -232.0, "DD-PBE0": -200.0, "r²SCAN": -228.0}, {"member": "In_Si, S = 1/2", "note": "its own record has a further note. The energy changes little in HSE06 as the spin is shared otherwise among its atoms, so a real centre may share it otherwise, or show an average.", "HSE06": -222.0, "DD-PBE0": -194.0, "r²SCAN": -214.0, "PBEsol": -160.0}, {"member": "Li_i, S = 1/2", "note": "averaged over more symmetry than its spin has in this cell", "HSE06": -242.0, "DD-PBE0": -207.0, "r²SCAN": -230.0}, {"member": "Mn_i, S = 5/2", "note": "its one k-point may be rough", "HSE06": -11.5, "DD-PBE0": -14.0, "r²SCAN": -15.5, "PBEsol": -15.2}, {"member": "N_Si, S = 1/2", "note": "its own record has a further note. The energy changes little in HSE06 as the spin is shared otherwise among its atoms, so a real centre may share it otherwise, or show an average.", "HSE06": -239.0, "DD-PBE0": -208.0, "r²SCAN": -229.0}, {"member": "Na_i, S = 1/2", "note": "its one k-point may be rough. In PBEsol this coupling differs between the one k-point and a mesh by 25% of the larger.", "HSE06": -292.0, "DD-PBE0": -257.0, "r²SCAN": -283.0, "PBEsol": -211.0}, {"member": "Sb_Si, S = 1/2", "note": "its own record has a further note. The energy changes little in HSE06 as the spin is shared otherwise among its atoms, so a real centre may share it otherwise, or show an average.", "HSE06": -227.0, "DD-PBE0": -197.0, "r²SCAN": -219.0, "PBEsol": -154.0}, {"member": "V_i, S = 3/2", "note": "its one k-point may be rough. In PBEsol this coupling differs between the one k-point and a mesh by 21% of the larger.", "HSE06": 28.0, "DD-PBE0": 23.7, "r²SCAN": 26.8, "PBEsol": 13.9}]}]}